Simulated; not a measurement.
{"formula": "Cu2CmO4", "space_group": "I4_1/a", "property": "magnetic ground state among collinear orders", "method": {"name": "r²SCAN", "program": "dft", "known_error": "On compounds of Ce, Yb and the actinides in our tests, it told rightly whether a magnet has a net moment or is an antiferromagnet in 29 of 41, and gave moments to 30 of 43 that have no magnetic order."}, "notes": ["The moments are spins alone, and a site's is that within a sphere whose radius is about 0.4 of its atom's shortest bond.", "The values with spin–orbit coupling rest on a further run, with no atom moved and the spins started along c. All the others leave it out.", "Nearly all the compounds of Cm from which the hull is built are copies of like elements' compounds, so a missing competing phase is likelier than usual."], "caution": "Some of these results are doubtful; see the notes after them.", "values": {"magnetic_order": "antiferromagnetic", "kind_of_order_is_decided_in_this_method": false, "net_moment_μB_per_formula_unit": 0.0, "site_moments_μB": {"Cu": [0.56, -0.56, 0.01, -0.01], "Cm": [6.45, -6.45], "O": [0.07, -0.07]}, "with_spin_orbit": {"sizes_of_spin_moments_μB": {"Cu": {"from": 0.01, "to": 0.56}, "Cm": 6.25}}, "without_it_on_the_same_k_points": {"sizes_of_spin_moments_μB": {"Cu": {"from": 0.01, "to": 0.56}, "Cm": 6.45}}, "list_of_orders": [{"order": "spins opposed in none of the Cu–Cu pairs at 2.88 Å, half of the Cm–Cu pairs at 3.43 Å and all of the Cm–Cm pairs at 3.76 Å", "energy_meV_per_magnetic_atom": -1.2}, {"order": "parallel spins on Cm with Cu opposed", "energy_meV_per_magnetic_atom": 0}, {"order": "the ground state's order (spins opposed in all of the Cu–Cu pairs at 2.88 Å, half of the Cm–Cu pairs at 3.43 Å and all of the Cm–Cm pairs at 3.76 Å)", "energy_meV_per_magnetic_atom": 12.5}]}, "structure": {"origin_choice": 2, "cell": {"a": 5.754, "c": 9.667}, "sites": [["Cu", "8c", 0, 0, 0], ["Cm", "4b", 0, 0.25, 0.625], ["O", "16f", 0.144, 0.0328, 0.8243]], "relaxed_in": "r²SCAN", "starting_structure": "a guess, made by putting other elements into another crystal's structure, with its cell estimated from like compounds, by learned potentials and a fit to DFT's volumes"}, "ground_state": {"method": "r²SCAN", "program": "dft", "energy_above_hull_meV_per_atom": 0}, "notes_on_the_results": {"notes": ["By their coarse meshes of k-points, the list's energies can be several meV off.", "The magnetic order is undecided, since the runs disagree on how the lowest states rank. One of them has a net moment of 1.0 μB per formula unit, and the values are for another. Spins are opposed in all of the Cu–Cu pairs at 2.88 Å and in half of the Cm–Cu pairs at 3.44 Å. The spins form (110) layers 1.0 Å apart, two up and two down.", "This is the lowest state found from 15 collinear starts. The list's distances and energies, per magnetic atom, are from rougher runs with fewer k-points, on the structure relaxed from parallel spins. With the two compared states relaxed and with the full k-points, this state lies 15.3 meV per magnetic atom below the state whose large Cm spins are parallel. The order that is lowest in the list has no final run to set against this one, so the pattern of the opposed spins is in doubt. The list leaves out further states, from +12.8 up. In the list, the states at −1.2 and 0 are metals. The atoms that count as magnetic here are half of the Cu and all of the Cm.", "In its magnetic order, a distortion strains the crystal by up to 1.5% and shifts atoms by up to 0.05 Å, which is averaged out in the structure that is given. Before that averaging, half of Cu has 4 O (2 at 1.84 and 2 at 1.86 Å) and half has 4 O (2 at 1.92 and 2 at 1.94 Å).", "Without a U, the gap in r²SCAN of a compound with moments on an open d shell can be several times too narrow."]}}